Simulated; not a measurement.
{"formula": "Cs2Pt(NO3)5", "space_group": "P3_221", "property": "magnetic ground state among collinear orders", "method": {"name": "r²SCAN", "program": "dft", "known_error": "On insulators without a U in our tests, it told rightly whether a magnet has a net moment or is an antiferromagnet in 124 of 135, missed measured ordered moments by 0.4 μB on average, and gave an order to 9 of 22 that really have none. Its competing phases and elements may have used any of our builds. Put on one zero, their energies agreed within 0.13 meV per atom in nine of ten, but about one magnetic run in fifty ended in another state."}, "notes": ["The moments are spins alone, and a site's is that within a sphere whose radius is about 0.4 of its atom's shortest bond.", "A label such as O3 counts that element's sites, in the structure's order.", "The values with spin–orbit coupling rest on a further run, with no atom moved and the spins started along c. All the others leave it out.", "The magnetic orders were compared without spin–orbit coupling, which is strong on Pt, and can change which is lowest."], "caution": "Some of these results are doubtful; see the notes after them.", "structure": {"cell": {"a": 11.336, "c": 9.908}, "sites": [["Cs", "3a", 0.2972, 0, "2/3"], ["Cs", "3b", 0.4566, 0, "1/6"], ["Pt", "3a", 0.695, 0, "2/3"], ["N", "3a", 0.9273, 0, "2/3"], ["N", "6c", 0.0868, 0.7408, 0.0529], ["N", "6c", 0.2468, 0.6818, 0.4202], ["O", "3a", 0.0338, 0, "2/3"], ["O", "6c", 0.0346, 0.6987, 0.6345], ["O", "6c", 0.0927, 0.913, 0.3916], ["O", "6c", 0.1161, 0.602, 0.3981], ["O", "6c", 0.1319, 0.7692, 0.18], ["O", "6c", 0.1748, 0.7954, 0.967], ["O", "6c", 0.1937, 0.4883, 0.0884], ["O", "6c", 0.3128, 0.6248, 0.4383]], "relaxed_in": "r²SCAN", "starting_structure": "a guess, made by putting other elements into another crystal's structure, and relaxing or resizing it with learned potentials"}, "values": {"magnetic_order": "ferromagnetic", "kind_of_order_is_decided_in_this_method": false, "net_moment_μB_per_formula_unit": 1.0, "magnetisation_T": 0.032, "site_moments_μB": {"Pt": 0.5, "O3": 0.06, "O4": 0.08}, "with_spin_orbit": {"sizes_of_spin_moments_μB": {"Pt": 0.49}, "net_spin_moment_μB_per_formula_unit": 0.99}, "without_it_on_the_same_k_points": {"sizes_of_spin_moments_μB": {"Pt": 0.5}, "net_spin_moment_μB_per_formula_unit": 1.0}}, "ground_state": {"method": "r²SCAN", "program": "dft", "energy_above_hull_meV_per_atom": 2}, "notes_on_the_results": {"notes": ["The lowest orders that were compared lie within 1 meV per magnetic atom of each other, so in this method the crystal would order only below about 10 K, if at all, unless other pairs of spins couple more strongly.", "The magnetic order is undecided, since the lowest states are too close to rank with confidence. One of them has opposed spins and no net moment, and the values are for another.", "This is the lowest state found from six collinear starts. With the full k-points, and relaxed only where that promised a gain, the best other state, in which the share of Pt–Pt pairs that are opposed is all at 6.84 Å and 1/3 at 7.60 Å, lies within 0.1 meV per Pt of it.", "Without a U, the gap in r²SCAN of a compound with moments on an open d shell can be several times too narrow."]}}